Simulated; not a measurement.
{"series": "Local modes of v_P–H_i in zinc-blende GaP, by charge", "what_changes": "the charge", "about": "These values are gathered from the members' own records, and the series may have further members that aren't given here. A pair of members is compared in the methods that have both. The methods disagree on it if two put it in opposite orders, each by more than any stated margin, and it's otherwise too close to tell if one is within that margin. Signs are counted likewise. A percentage is null where the mean size is within the margin. Agreement between methods doesn't show that they're right.", "quantities": [{"quantity": "the harmonic wavenumber of the highest local vibrational mode of the defect's light atoms and their neighbours, in cm⁻¹", "methods_and_checks": ["Plane-wave PAW DFT in VASP, by finite displacements, in cells of 64 to 224 sites. Each method relaxes the defect itself, on one fixed lattice. A mode counts as local only outside the host's phonon bands, so a defect with none may still vibrate faster than one whose mode lies in a gap between them. Another method's value is for the mode that is highest in r²SCAN, though it may not be that method's own highest. It's r²SCAN's value times their ratio, which may be from a smaller cell or fewer k-points. A small v is a vacancy. For modes of H, r²SCAN passed a check against 43 measured lines, mostly stretches, in Si, Ge, III–V and II–VI compounds and oxides. Taking the anharmonic fundamental where one is given, it was 3.3% off on average and 12% at worst, and its changes between defects in one host were 15% off, with the right sign in all 61 that were over 3%. Ten of those stretches have only a harmonic value, which was 5% too high on average. With the same anharmonic shifts, HSE06 was about 4% off (mostly too high), PBEsol 6% (mostly too low) and RPBE 3%."], "members": [{"member": "-1", "note": "In r²SCAN it lies 298% above the host's phonon bands. The light atom with the largest share is H (98%), which is nearest to Ga at 1.60 Å.", "r²SCAN": 1583.0, "HSE06": 1710.0}, {"member": "0", "note": "In r²SCAN it lies 109% above the host's phonon bands. The light atom with the largest share is H (97%), which is nearest to Ga at 1.84 Å and Ga at 1.84 Å. It's sensitive to the cell's size.", "r²SCAN": 829.0, "PBEsol": 852.0, "RPBE": 898.0}, {"member": "+2", "note": "In r²SCAN it lies 290% above the host's phonon bands. The light atom with the largest share is H (99%), which is nearest to Ga at 1.63 Å.", "r²SCAN": 1551.0, "HSE06": 1537.0, "PBEsol": 1479.0, "RPBE": 1443.0}], "agreement": {"margin": 10.0, "all methods": {"on_each_member's_sign": {"agree": 3, "disagree": 0}, "on_each_pair's_order": {"agree": 2, "disagree": 0}}, "HSE06 against r²SCAN": {"on_each_member's_sign": {"agree": 2, "disagree": 0}, "on_each_pair's_order": {"agree": 1, "disagree": 0}, "mean_difference": 56.5, "mean_absolute_difference_as_percent_of_the_mean_size": 4.5, "mean_absolute_difference_in_changes_between_members_as_percent_of_their_mean_size": 440.6}, "PBEsol against r²SCAN": {"on_each_member's_sign": {"agree": 2, "disagree": 0}, "on_each_pair's_order": {"agree": 1, "disagree": 0}, "mean_difference": -24.5, "mean_absolute_difference_as_percent_of_the_mean_size": 4.0, "mean_absolute_difference_in_changes_between_members_as_percent_of_their_mean_size": 13.2}, "RPBE against r²SCAN": {"on_each_member's_sign": {"agree": 2, "disagree": 0}, "on_each_pair's_order": {"agree": 1, "disagree": 0}, "mean_difference": -19.5, "mean_absolute_difference_as_percent_of_the_mean_size": 7.4, "mean_absolute_difference_in_changes_between_members_as_percent_of_their_mean_size": 24.5}}}]}